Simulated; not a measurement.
{"what": "One H atom of 25 eV hits Si(100)-(2×1), with one Br on each dimer atom, along the normal, as an ion from a plasma would", "aimed_at": "point 1 of an evenly scattered sequence", "series": "Other records change one of the energy, the projectile, the angle, the aim and the surface.", "method": "Born–Oppenheimer dynamics on r²SCAN forces from plane-wave PAW DFT in VASP, at a cutoff of 400 eV, with the PAW files Si_GW, H_GW and Br_GW, the Γ point, Gaussian smearing of 0.08 eV and no dipole correction. Our script moved the atoms by velocity Verlet, with a varying time step. The slab was relaxed in r²SCAN, to forces of 0.04 eV/Å, and starts at rest, with no thermal or zero-point motion. The H arrives as a neutral atom with 25 eV far from the surface, and stands for an ion that has been neutralised on its way in. It starts spin-polarised, and the total spin is free to change. The atoms at the slab's back are on weak springs, with friction and a mass of at least 16 daltons, so that they take up the shock as a deep solid would. Atoms over 6.1 Å to the side of the first contact have a weaker friction, which takes up what would have spread sideways, unless the projectile has touched them or they're off their sites. Spin-polarised states are tried as atoms come loose. They're also tried every 70 steps while a bond is broken. If a trial's state is lower, and the atom or group that gains the moment is loose, that gets the difference back as motion, having been pulled back by too high a state. Otherwise the difference is lost. Whatever comes clear of the slab is taken out of the cell, and its energy is corrected for the rest of its way by calculating it and the slab apart. The run ends 60 fs after the last atom had 1 eV or was on its way out, or at a limit of time or steps. It goes on for up to 510 fs after the hardest collision while a halogen, or a projectile heavier than He, is driven in and most of the energy is potential, since it may then rebound. If a bond has changed, an atom other than H is over 2 Å from its place, or the slab has gained or lost an atom, it's then relaxed with its back held, which is a sudden quench.", "surface": "The slab was cut from the bulk crystal, with 7 atomic layers and an H-capped back. The lowest 2 layers and their H are held. For this impact it was repeated sideways, to 2 times the area and thickened by 2.7 Å of its crystal. The cell is Si₁₄₄Br₁₆H₃₂, over 236 Å², and 13.7 Å thick. Here only 64 atoms count as its back, and the rest are free.", "known_errors": "This is one trajectory, and no yield or mean. The first collision changes smoothly with the aim and the energy, but what leaves and what damage stays can change wholly with a shift of a few tenths of an Å, as a real surface's vibrations would bring. The surface is undamaged, where one under a plasma is soon disordered. The electrons stay in their ground state, so an ion's neutralisation energy and any heating of the electrons are left out. Along the part of its path that lies no more than 1 Å outside the slab, Lindhard and Scharff's formula puts the projectile's loss to them at 5.0 eV (20% of its energy), which is only a rough guide for so slow an atom. The usual cells' sizes and frictions were tested with the learned potential NEP89 and a ZBL repulsion, on 780 impacts of Ar at 25 to 75 eV on 13 surfaces, against cells of about 800 to 1,500 atoms, which for the amorphous ones were wider but no deeper. The projectile's fate was the same in 97%, and the energy that it kept differed by a mean 0.4% of the impact's. Where either cell lost an atom off its top, both lost as many in about 70%. The counts of broken bonds differed by 28% of their mean. This sort of impact hasn't been checked against measurements.", "depths": "Depths count down from the host's top, which is the highest atom of its own elements in the slab at rest, outside any loose molecule, and are negative above that. Bonds are judged by distance.", "first_atoms_near_the_line_of_flight_in_r²SCAN": [{"atom": "Br", "depth_Å": -2.1, "off_the_line_by_Å": 0.93, "bonded_to": "1 Si", "its_shortest_bond_Å": 2.22, "Bader_charge_e": -0.65}, {"atom": "Si", "depth_Å": 0.0, "off_the_line_by_Å": 0.7, "bonded_to": "3 Si and 1 Br", "its_shortest_bond_Å": 2.22, "Bader_charge_e": 0.69}, {"atom": "Si", "depth_Å": 1.2, "off_the_line_by_Å": 1.33, "bonded_to": "4 Si", "its_shortest_bond_Å": 2.35}, {"atom": "Si", "depth_Å": 2.69, "off_the_line_by_Å": 1.8, "bonded_to": "4 Si", "its_shortest_bond_Å": 2.33}], "the_hardest_collision": {"about": "The step with the greatest force on the projectile, before anything had left. Its potential energy counts from the slab at rest and the projectile far away, and is a single point in each method on r²SCAN's structures. ", "fs": 4.2, "depth_Å": -2.33, "nearest_atom": "Br", "distance_Å": 1.03, "r²SCAN_force_eV_per_Å": 28.4, "the_projectile's_kinetic_energy_eV": 20.61, "potential_energy_eV": {"r²SCAN": 4.39, "r²SCAN+rVV10": 4.34, "PBEsol": 4.09, "RPBE": 4.52}, "the_methods'_spread": "0.43 eV, which is 2% of the impact's energy"}, "starting_structure": {"about": "36 atoms at and beneath the first contact, relaxed in r²SCAN. All places are in Cartesian Å, with x and y from the aim, and z from the host's top. The line of flight crosses x = y = 0 at z = 4.09.", "cell": [[10.872, 10.872, 0.0], [-10.872, 10.872, 0.0], [0.0, 0.0, 27.7]], "r²SCAN_gap_on_these_k-points_eV": 1.2, "atoms": ["Br 0.93 0.06 2.10", "Br -1.79 -2.66 2.10", "Br -1.81 2.79 2.10", "Br 3.63 -2.65 2.10", "Br -4.53 0.07 2.10", "Br 3.64 2.78 2.10", "Br 0.91 -5.36 2.10", "Br 0.91 5.51 2.10", "Si 0.41 0.57 0.00", "Si -1.30 2.28 -0.01", "Si -2.31 -2.15 0.00", "Si -4.01 -0.44 -0.01", "Si 3.13 3.29 0.00", "Si 1.42 5.00 -0.01", "Si 4.14 -3.16 -0.01", "Si 1.42 -5.87 -0.01", "Si -0.51 -1.23 -1.20", "Si 2.21 1.49 -1.20", "Si -3.23 -3.94 -1.20", "Si -3.09 1.36 -1.21", "Si -0.38 4.08 -1.21", "Si 2.34 -4.08 -1.21", "Si 5.06 -1.36 -1.21", "Si -5.81 -1.36 -1.21", "Si 0.91 -2.65 -2.45", "Si 3.63 0.07 -2.45", "Si -4.52 2.79 -2.45", "Si -1.80 -5.37 -2.45", "Si -1.80 0.06 -2.69", "Si 0.92 2.78 -2.69", "Si -4.52 -2.66 -2.69", "Si 2.28 -1.29 -3.84", "Si -0.44 -4.01 -3.84", "Si -0.44 1.42 -4.02", "Si -3.16 -1.30 -4.02", "Si 0.95 0.03 -5.29"]}, "run_times": ["r²SCAN relaxation in VASP (192 atoms): 1,240 s on 32 vCPUs (AMD EPYC).", "single points of a free atom or molecule in VASP, in several spin states (r²SCAN) (1 atoms): 30 s on 16 vCPUs (AMD EPYC).", "a leg of a r²SCAN trajectory in VASP, 6 runs (193 atoms): 2,083 to 7,781 s each on 32 vCPUs (AMD EPYC, Intel Xeon).", "single points in VASP (r²SCAN, r²SCAN+rVV10, PBEsol, RPBE), 2 runs (192 to 193 atoms): 459 to 563 s each on 32 vCPUs (AMD EPYC).", "single points of a free atom or molecule in VASP, in several spin states (r²SCAN, r²SCAN+rVV10, PBEsol, RPBE) (1 atoms): 65 s on 16 vCPUs (AMD EPYC).", "r²SCAN single point in VASP, with Bader's charges by critic2 (192 atoms): 284 s on 32 vCPUs (AMD EPYC)."]}